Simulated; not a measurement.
{"material": "amorphous Si₄₄Al₃₃La₂₃ oxide", "family": "silicate, aluminate and oxynitride glasses", "design": {"Al": 33, "Mg": 0, "Sr": 0, "La": 23, "Y": 0, "Sc": 0, "Ta": 0, "Ti": 0, "nitrogen": 0}, "nominal_atomic_percent": {"Si": 16.18, "Al": 12.13, "La": 8.46, "O": 63.23}, "method": "One small cell of this glass, which a learned potential quenched from the melt. r²SCAN in the DFT code relaxed the atoms without spin, in a cell whose volume the potential had set, and HSE06 was run on the result. A gap lies between a cell's highest filled and lowest empty levels at Γ, so tail and defect states count. The formation energy is from the elements' crystals and O₂ and N₂ molecules, with no correction. The quench is many orders of magnitude faster than any real melt's, and the glass has no hydrogen or pores, so a deposited film may be denser or lighter. This composition may crystallise or unmix when it is really melted.", "check_against_measurements": "None of these values has been checked against measurements.", "atoms_in_the_cell": {"Al": 10, "La": 6, "O": 50, "Si": 13}, "shows_crystalline_order": false, "formation_energy_ev_per_atom": -3.178, "r2scan_gap_ev": 4.309, "hse06_gap_ev": 5.558, "relaxation": {"converged": true, "steps": 7, "energy_change_ev": -0.108, "largest_force_left_ev_per_angstrom": 0.04}, "structure_from_the_learned_potential": {"cubic_cell_side_angstrom": 10.355, "positions_angstrom": {"Al": [[4.493, 5.897, 1.321], [7.512, 9.212, 9.482], [9.339, 7.432, 0.387], [1.899, 8.605, 1.353], [2.013, 8.279, 7.301], [0.669, 2.829, 4.505], [6.485, 2.44, 5.859], [0.763, 0.32, 5.988], [4.811, 2.827, 1.062], [4.291, 7.966, 9.561]], "La": [[6.814, 5.381, 9.518], [1.864, 6.0, 4.292], [2.545, 0.874, 9.499], [9.899, 2.755, 8.15], [5.476, 9.51, 6.686], [2.736, 4.877, 8.501]], "O": [[5.004, 2.165, 9.776], [1.179, 10.193, 1.036], [7.847, 9.345, 7.689], [5.436, 3.769, 5.519], [0.144, 1.161, 9.593], [4.211, 9.26, 4.871], [2.022, 7.997, 5.545], [0.869, 4.615, 1.863], [2.126, 2.766, 8.395], [6.386, 9.762, 2.614], [9.501, 10.054, 5.725], [9.584, 7.581, 6.542], [3.25, 5.308, 2.405], [0.269, 4.467, 9.643], [3.005, 3.036, 1.052], [9.163, 3.155, 1.131], [7.405, 3.165, 8.981], [1.809, 0.079, 4.62], [5.542, 6.438, 5.319], [8.885, 6.856, 9.01], [5.018, 1.678, 2.329], [5.509, 4.472, 1.021], [0.595, 2.065, 6.073], [7.477, 1.949, 2.802], [9.051, 0.537, 1.452], [2.409, 8.292, 3.044], [8.896, 5.722, 0.902], [0.589, 7.513, 1.054], [8.134, 3.2, 5.974], [10.315, 4.459, 4.873], [6.174, 1.051, 4.786], [5.223, 7.446, 1.598], [3.255, 5.29, 6.062], [7.347, 8.322, 5.499], [5.262, 5.204, 7.74], [9.379, 9.165, 9.92], [2.138, 3.411, 3.71], [5.964, 8.316, 9.139], [7.073, 0.553, 9.658], [10.061, 2.055, 3.351], [1.48, 9.951, 7.462], [9.445, 5.1, 7.19], [3.64, 8.275, 7.915], [1.14, 6.814, 7.978], [3.999, 6.251, 10.014], [7.142, 7.264, 3.203], [3.201, 8.932, 0.173], [6.072, 1.544, 7.379], [7.629, 8.163, 0.802], [8.037, 5.744, 5.044]], "Si": [[6.556, 8.246, 2.047], [2.319, 3.939, 2.191], [6.212, 0.966, 3.139], [8.646, 8.9, 6.386], [10.082, 0.055, 0.333], [4.894, 5.136, 6.147], [6.427, 1.849, 8.98], [9.986, 4.528, 0.781], [8.913, 4.584, 5.686], [8.964, 1.953, 2.222], [6.984, 6.902, 4.74], [9.881, 6.59, 7.788], [2.681, 9.11, 4.449]]}}, "structure_relaxed_by_dft": {"cubic_cell_side_angstrom": 10.355, "positions_angstrom": {"Al": [[4.503, 5.9, 1.357], [7.495, 9.234, 9.489], [9.338, 7.406, 0.405], [1.904, 8.579, 1.329], [2.028, 8.276, 7.278], [0.67, 2.819, 4.484], [6.487, 2.451, 5.851], [0.784, 0.329, 5.968], [4.81, 2.82, 1.079], [4.287, 7.954, 9.528]], "La": [[6.778, 5.385, 9.544], [1.847, 6.026, 4.308], [2.52, 0.889, 9.541], [9.891, 2.749, 8.186], [5.467, 9.489, 6.672], [2.734, 4.852, 8.525]], "O": [[4.982, 2.191, 9.772], [1.172, 10.161, 1.016], [7.848, 9.387, 7.705], [5.465, 3.799, 5.477], [0.126, 1.123, 9.57], [4.205, 9.275, 4.859], [2.018, 7.994, 5.52], [0.858, 4.573, 1.837], [2.068, 2.777, 8.415], [6.409, 9.76, 2.63], [9.511, 10.065, 5.737], [9.601, 7.615, 6.601], [3.22, 5.331, 2.415], [0.244, 4.497, 9.628], [3.008, 3.057, 1.051], [9.165, 3.129, 1.056], [7.38, 3.189, 8.991], [1.794, 0.077, 4.572], [5.536, 6.475, 5.332], [8.896, 6.813, 9.031], [5.002, 1.637, 2.322], [5.507, 4.461, 1.066], [0.605, 2.074, 6.058], [7.461, 1.981, 2.762], [9.046, 0.534, 1.441], [2.421, 8.276, 3.026], [8.885, 5.711, 0.946], [0.602, 7.476, 1.038], [8.144, 3.201, 6.001], [10.291, 4.455, 4.821], [6.195, 1.065, 4.773], [5.217, 7.449, 1.678], [3.265, 5.289, 6.055], [7.373, 8.324, 5.526], [5.262, 5.2, 7.726], [9.369, 9.139, 9.928], [2.149, 3.426, 3.717], [5.959, 8.328, 9.131], [7.04, 0.577, 9.669], [10.056, 2.074, 3.313], [1.527, 9.954, 7.434], [9.506, 5.096, 7.17], [3.664, 8.24, 7.872], [1.163, 6.809, 7.979], [4.066, 6.236, 10.026], [7.182, 7.26, 3.232], [3.191, 8.902, 0.143], [6.044, 1.569, 7.378], [7.615, 8.147, 0.823], [8.02, 5.74, 5.101]], "Si": [[6.567, 8.235, 2.085], [2.314, 3.946, 2.198], [6.226, 0.97, 3.13], [8.662, 8.924, 6.417], [10.075, 0.03, 0.332], [4.902, 5.143, 6.137], [6.401, 1.874, 8.976], [9.968, 4.525, 0.769], [8.926, 4.576, 5.689], [8.958, 1.963, 2.186], [6.993, 6.917, 4.77], [9.903, 6.578, 7.808], [2.678, 9.11, 4.418]]}}, "run_times": ["a learned potential's quench at 7 K/ps in LAMMPS, 4 melts to a run, 4 runs (397 to 400 atoms): 3,395 to 3,761 s each on 4 vCPUs (AMD EPYC).", "a learned potential's quench of 6 small cells in LAMMPS (79 atoms): 208 s on 4 vCPUs (AMD EPYC).", "r²SCAN relaxation, 6 runs (76 to 79 atoms): 26 to 82 s each on 16 vCPUs (AMD EPYC, Intel Xeon).", "r²SCAN single point, 6 runs (76 to 79 atoms): 7 to 16 s each on 16 vCPUs (AMD EPYC, Intel Xeon).", "HSE06 single point, 6 runs (76 to 79 atoms): 17 to 31 s each on 16 vCPUs (AMD EPYC, Intel Xeon)."]}